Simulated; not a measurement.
{"formula": "Fr2SiS4", "space_group": "C2/m", "property": "orbital make-up of the electronic states", "method": {"name": "r²SCAN+rVV10, with Löwdin's projections of the states", "program": "our DFT code", "known_error": "In our tests on 61 crystals, our DFT code and VASP agreed within 0.05 eV on a centre and 1 point on a share nine times in ten, but another choice of orbitals often changes a share by 10 to 60% of itself, and typically moves a centre by 0.1 eV, or by 0.3 for an early metal's d and 0.7 for a metal's p."}, "notes": ["Our DFT code projects the states on free atoms' orbitals, made orthogonal by Löwdin's method, and our own script averages over energy, so counts and shares are approximate.", "A shell's centre is the mean energy of the middle 80% of its filled states, over all its element's atoms, and its marks are the means around their 10% and 90% points. Its count includes its share of the bonds, so a formally empty shell has one too.", "Energies are from the valence-band top, and states are counted down to −17 eV. A shell may have gaps between its marks, so its centre is a mean and needn't be a level. Weight in a distant band can pull a mark far out, and the centre too.", "The shares of the highest filled and the lowest empty state are means over any states that are degenerate with them. Those within 0.3 eV can differ, since a flatter band nearby can outweigh that state.", "The rest of the states lies in shells that aren't named, such as most elements' outer s, or in no orbital, as between the atoms. Most metals' empty p shells aren't projected on, so their neighbours' counts and shares take in part of that weight.", "The values leave out spin–orbit coupling.", "The remaining notes are on the crystal's structure and ground state.", "Nearly all the compounds of Fr from which the hull is built are copies of like elements' compounds, so a missing competing phase is likelier than usual.", "The gap in r²SCAN+rVV10 is typically 20 to 30% too narrow, by our tests."], "values": {"filled_shells": {"Si 3p": {"electrons_per_atom": 2.2, "centre_eV": null, "lower_mark_eV": null, "upper_mark_eV": -1.8}, "S 3p": {"electrons_per_atom": 4.7, "centre_eV": -1.99, "lower_mark_eV": -5.8, "upper_mark_eV": -0.3}}, "shares_within_0.3_eV_of_the_valence_band_top_percent": {"S 3p": 95, "the rest": 4}, "shares_within_0.3_eV_of_the_conduction_band_bottom_percent": {"S 3p": 72, "Si 3p": 4, "the rest": 25}, "shares_of_the_highest_filled_state_percent": {"S 3p": 95, "the rest": 5}, "shares_of_the_lowest_empty_state_percent": {"S 3p": 62, "Si 3p": 3, "the rest": 35}}, "structure": {"cell": {"a": 14.729, "b": 7.385, "c": 9.85, "beta": 122.51}, "sites": [["Fr", "4i", 0.0818, 0, 0.3485], ["Fr", "4i", 0.3363, 0, 0.2187], ["Si", "4i", 0.3472, 0, 0.8049], ["S", "4i", 0.1959, 0, 0.7716], ["S", "4i", 0.3741, 0, 0.6207], ["S", "8j", 0.0808, 0.2657, 0.0339]], "relaxed_in": "r²SCAN+rVV10", "starting_structure": "a guess, made by putting other elements into another crystal's structure, with its cell estimated from like compounds, by learned potentials and a fit to DFT's volumes"}, "ground_state": {"method": "r²SCAN+rVV10", "program": "our DFT code", "energy_above_hull_meV_per_atom": 0, "magnetic_order": "none"}, "notes_on_the_results": {"notes": ["Part of Si 3p lies far down, among the s bands, which pull its lower mark down to −12.5 eV, and can pull its centre too, which comes out at −6.28 eV, so neither is given as a value."]}, "run_times": {"this_property": ["Our DFT code, r²SCAN+rVV10 single point with density of states (14 atoms, 5×5×5 k-mesh, 10×10×10 k-mesh for the density of states): 46 s on 16 vCPUs (AMD EPYC)."]}}